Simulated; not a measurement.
{"material": "P4₂/mnm IrO₂(100) on Cmc2₁ Si₂N₂O(010)", "family": "metals on semiconductors and insulators", "design": {"substrate": "Si2N2O", "film": "IrO2", "fit": 1}, "method": "One abrupt interface between two stoichiometric slabs in vacuum, at 0 K, with the film strained to the substrate. Indices are on the axes of each space group's standard setting. Each crystal was relaxed beforehand in r²SCAN+rVV10 in VASP. The learned potential PET-MAD ranked its faces and endings, and with D3 chose the arrangement, and but for magnetic metals and some other magnets set the film's thinning and inner displacements and each slab's far face, which DFT holds as they are. r²SCAN+rVV10 in our DFT code (PAW, 480 eV, dipole correction) relaxed up to 6 Å on each side of the interface, and the same atoms of each slab alone, for up to three pairs of endings. The values are those of the pair with the highest work of separation less the cost of its two cuts, which is the potential's less what the bare slabs gain in DFT. Band edges are those of the unstrained bulk crystals in HSE06, plus any spin–orbit shift from r²SCAN in VASP, lined up by the atoms' potentials in each slab's middle, and followed to the interface along any field there.", "check_against_measurements": {"summary": "The barriers were compared with published measurements on 249 pairs, whatever face was measured and with a pair's two barriers related by its measured gap, and were 0.45 eV off for electrons and 0.53 for holes (root mean square), with the largest misses on wide gaps. Their differences between two substrates under one metal beat predicting none, though for electrons only narrowly without the gaps of over 5 eV, but those between two metals on one substrate didn't: they were 0.44 eV off against 0.38, though 70% of those measured at 0.2 eV or more had the right sign. The works were compared with those of 62 pairs, mostly from liquid drops on ceramics or glass and then raised by 28% (the median by which the solid metals' calculated surface energies exceed their liquids' measured surface tensions), and were 0.76 J/m² too high on average, most of all on nitrides, SiC and diamond, and their differences were worse than predicting none (1.04 against 0.54 J/m²). The dipole is unchecked. Where two metals' barriers were calculated to differ by 0.65 eV or more, the measured difference was typically a third of that, so a ranking of metals is the calculation's, and may not hold in real contacts. The 25 electron barriers that were calculated at 0.6 eV or less, with 1.5 eV or more for holes, were 0.5 eV too low on average. About a fifth of the library was added after this comparison: most of its magnets, ordered alloys and semimetals, every crystal of over 24 atoms, and those with Pr, Nd or a noble gas. Eleven electron barriers with those metals, seven of them Cr's, were then 0.77 eV off, or 0.43 without Cr on BN, which was 2.2 eV too low. Three more were stopped unfinished.", "properties": {"electron barrier": {"bar": "missed, with an error in a change of substrate of 0.63 eV, against a bar of 0.40 and 1.31 for predicting no change", "least_change_taken_as_resolved": "0.65 eV"}, "hole barrier": {"bar": "missed, with an error in a change of substrate of 0.80 eV, against a bar of 0.40 and 1.71 for predicting no change", "least_change_taken_as_resolved": "0.8 eV"}}, "failed": {"a barrier's change between two metals on one substrate": "an error of 0.44 eV, against a bar of 0.40 and 0.38 for predicting no change", "work of separation": "an error in a change of 1.04 J/m², against a bar of 0.45 and 0.54 for predicting no change"}}, "known_limit": "Against measurements of liquid metals on crystals with a gap, this method's works of separation did worse than predicting no change. They are those of ideal, clean faces, and can be many times the measured ones, above all on diamond, SiC and nitrides.", "warnings": ["Nothing tests how far the two crystals would react in time, or whether this interface could be grown. Other faces, endings or oxygen contents can give very different values."], "caution": "Some of these results are doubtful; see the notes after them.", "substrate": {"formula": "Si2N2O", "space_group": "Cmc2_1", "lattice_lengths_A": [8.874, 5.489, 4.849], "face": "(010)", "cells_in_the_ending": 1, "outer_planes_before_relaxing": "Si₂N₂, O at 0.5 Å, O at 0.9 Å, Si₂N₂ at 1.3 Å", "on_the_relaxed_bare_face": "each element's outermost atom lies at a depth of 0.0 Å for N, 0.0 Å for O and 0.4 Å for Si", "hse06_gap_eV": 6.65, "r2scan_rvv10_gap_without_spin_orbit_coupling_eV": 5.54, "spin_orbit_coupling_included": false, "bare_ionisation_energy_eV": 7.92, "bare_electron_affinity_eV": 1.27}, "film": {"formula": "IrO2", "space_group": "P4_2/mnm", "lattice_lengths_A": [4.47, 4.47, 3.159], "face": "(100)", "cells_in_the_ending": 1, "outer_planes_before_relaxing": "O, Ir at 0.9 Å, O at 1.7 Å, O at 2.2 Å", "on_the_relaxed_bare_face": "each element's outermost atom lies at a depth of 0.0 Å for O and 0.9 Å for Ir", "note": "The lattice lengths are the unstrained crystal's, and the bare levels the strained film's.", "bare_work_function_eV": 6.23}, "fit": "6 cells of IrO₂(100) on 2 of Si₂N₂O(010), with [010] along [100], in 86.1 Å² and 248 atoms; the film is strained by +2.3% and −0.7% in the plane and −0.7% along its normal", "values": {"electron_barrier_eV": 5.07, "hole_barrier_eV": 1.58, "work_of_separation_J_per_m2": 2.43, "shortest_distance_across_A": 1.66, "interface_dipole_eV": -0.1}, "standard_errors": {}, "definitions": {"electron_barrier_eV": "The substrate's conduction edge less the Fermi level.", "hole_barrier_eV": "The Fermi level less the substrate's valence edge.", "work_of_separation_J_per_m2": "The energy to part the interface into two relaxed slabs, with the film still strained.", "shortest_distance_across_A": "The shortest distance between an atom of the substrate and one of the film.", "interface_dipole_eV": "How far joining raises the film's levels against the substrate's, from where a common vacuum level puts them."}, "search": ["the learned potential PET-MAD, with D3's dispersion, relaxed 32 placings of 2 pairs of endings, and has a work of separation of 2.23 J/m² for this one", "Si₂N₂O ends, before relaxing and in one cell of its face, in Si₂N₂, O at 0.5 Å, O at 0.9 Å, Si₂N₂ at 1.3 Å", "IrO₂ ends, before relaxing and in one cell of its face, in O, Ir at 0.9 Å, O at 1.7 Å, O at 2.2 Å"], "other_endings": ["in the same DFT with Si₂N₂O ending in O, Si₂N₂ at 0.4 Å, Si₂N₂ at 1.9 Å, O at 2.3 Å, which ranks 0.41 J/m² behind: electron barrier 4.52 eV, hole barrier 2.13 eV, dipole +0.95 eV and work of separation 2.22 J/m², with a bare ionisation energy of 7.41 eV for Si₂N₂O and O–N nearest across (its joined cell's furthest atom, of O, moved 0.73 Å)"], "bonding": "shortest distance across 1.66 Å (O–Si, the film's atom first); contacts within 1.17 times their covalent radii and 0.7 Å of both atoms' shortest: O–Si 3.5 per nm² at 1.66–1.83 Å, Ir–N 4.6 per nm² at 1.95–2.03 Å, Ir–Si 2.3 per nm² at 2.42–2.45 Å", "structure": {"cell_A": [[0.0, 8.874, 0.0], [-9.698, 0.0, 0.0], [0.0, 0.0, 46.08]], "symbols": "N N Si Si O O Si Si N N N N Si Si O O Si Si N N N N Si Si O O Si Si N N N N Si Si O O Si Si N N N N Si Si O O Si Si N N N N Si Si O O Si Si N N N N Si Si O O Si Si N N N N Si Si O O Si Si N N N N Si Si O O Si Si N N N N Si Si O O Si Si N N N N Si Si O O Si Si N N N N Si Si O O Si Si N N N N Si Si O O Si Si N N N N Si Si O O Si Si N N O Ir O O Ir O O Ir O O Ir O O Ir O O Ir O O Ir O O Ir O O Ir O O Ir O O Ir O O Ir O O Ir O O Ir O O Ir O O Ir O O Ir O O Ir O O Ir O O Ir O O Ir O O Ir O O Ir O O Ir O O Ir O O Ir O O Ir O O Ir O O Ir O O Ir O O Ir O O Ir O O Ir O O Ir O O Ir O O Ir O", "substrate_atoms": 140, "positions_from_the_learned_potential_A": [[-1.7, 6.3, 7.09], [-1.7, 2.57, 7.1], [-0.2, 5.89, 7.45], [-0.2, 2.98, 7.45], [-4.43, 4.44, 7.08], [-2.32, 0.0, 7.99], [-2.41, 7.27, 8.26], [-2.41, 1.61, 8.26], [-4.08, 6.82, 8.48], [-4.08, 2.06, 8.48], [-1.68, 1.9, 9.84], [-1.68, 6.98, 9.84], [-0.0, 1.57, 9.97], [-0.0, 7.3, 9.97], [-4.54, 8.87, 10.21], [-2.18, 4.44, 10.72], [-2.42, 2.86, 11.06], [-2.42, 6.02, 11.06], [-4.1, 2.5, 11.22], [-4.1, 6.38, 11.22], [-1.68, 6.37, 12.58], [-1.68, 2.51, 12.58], [-0.0, 6.0, 12.72], [-0.0, 2.87, 12.72], [-4.59, 4.44, 13.06], [-2.17, 0.0, 13.47], [-2.43, 7.31, 13.81], [-2.43, 1.57, 13.81], [-4.1, 6.94, 13.96], [-4.1, 1.93, 13.96], [-1.68, 1.93, 15.32], [-1.68, 6.94, 15.32], [-0.0, 1.57, 15.47], [-0.0, 7.31, 15.47], [-4.59, 0.0, 15.81], [-2.17, 4.44, 16.21], [-2.43, 2.87, 16.55], [-2.43, 6.0, 16.55], [-4.1, 2.51, 16.7], [-4.1, 6.37, 16.7], [-1.68, 6.37, 18.07], [-1.68, 2.51, 18.07], [-0.0, 6.0, 18.21], [-0.0, 2.87, 18.21], [-4.59, 4.44, 18.55], [-2.17, 0.0, 18.96], [-2.43, 7.31, 19.3], [-2.43, 1.57, 19.3], [-4.1, 6.94, 19.44], [-4.1, 1.93, 19.44], [-1.68, 1.93, 20.78], [-1.61, 6.88, 20.72], [-0.01, 1.59, 20.97], [-9.68, 7.31, 20.96], [-4.72, 0.03, 21.18], [-2.37, 4.38, 21.48], [-2.51, 2.84, 21.97], [-2.44, 5.93, 21.86], [-4.14, 2.41, 22.23], [-3.95, 6.68, 22.23], [-1.77, 6.38, 23.36], [-1.68, 2.5, 23.43], [-0.15, 6.13, 23.7], [-0.08, 2.98, 23.66], [-4.72, 4.43, 23.68], [-2.83, 0.05, 23.53], [-3.15, 7.35, 23.67], [-2.5, 1.37, 24.4], [-4.04, 6.86, 25.0], [-3.85, 2.23, 24.98], [-6.55, 6.3, 7.09], [-6.55, 2.57, 7.1], [-5.05, 5.89, 7.45], [-5.05, 2.98, 7.45], [-9.28, 4.44, 7.08], [-7.17, 0.0, 7.99], [-7.26, 7.27, 8.26], [-7.26, 1.61, 8.26], [-8.93, 6.82, 8.48], [-8.93, 2.06, 8.48], [-6.53, 1.9, 9.84], [-6.53, 6.98, 9.84], [-4.85, 1.57, 9.97], [-4.85, 7.3, 9.97], [-9.39, 8.87, 10.21], [-7.03, 4.44, 10.72], [-7.27, 2.86, 11.06], [-7.27, 6.02, 11.06], [-8.95, 2.5, 11.22], [-8.95, 6.38, 11.22], [-6.52, 6.37, 12.58], [-6.52, 2.51, 12.58], [-4.85, 6.0, 12.72], [-4.85, 2.87, 12.72], [-9.44, 4.44, 13.06], [-7.02, 0.0, 13.47], [-7.27, 7.31, 13.81], [-7.27, 1.57, 13.81], [-8.95, 6.94, 13.96], [-8.95, 1.93, 13.96], [-6.52, 1.93, 15.32], [-6.52, 6.94, 15.32], [-4.85, 1.57, 15.47], [-4.85, 7.31, 15.47], [-9.44, 0.0, 15.81], [-7.02, 4.44, 16.21], [-7.27, 2.87, 16.55], [-7.27, 6.0, 16.55], [-8.95, 2.51, 16.7], [-8.95, 6.37, 16.7], [-6.52, 6.37, 18.07], [-6.52, 2.51, 18.07], [-4.85, 6.0, 18.21], [-4.85, 2.87, 18.21], [-9.44, 4.44, 18.55], [-7.02, 0.0, 18.96], [-7.27, 7.31, 19.3], [-7.27, 1.57, 19.3], [-8.95, 6.94, 19.44], [-8.95, 1.93, 19.44], [-6.56, 1.98, 20.81], [-6.53, 6.89, 20.84], [-4.9, 1.59, 20.95], [-4.87, 7.33, 20.97], [-9.48, 0.02, 21.25], [-7.06, 4.43, 21.84], [-7.28, 2.85, 22.14], [-7.28, 6.01, 22.17], [-8.95, 2.49, 22.21], [-8.94, 6.48, 22.24], [-6.69, 6.28, 23.78], [-6.58, 2.38, 23.69], [-5.25, 5.7, 24.52], [-4.9, 2.82, 23.76], [-9.59, 4.54, 23.86], [-7.29, 8.75, 24.23], [-7.57, 7.29, 24.94], [-7.6, 1.37, 24.84], [-9.32, 7.01, 25.05], [-9.14, 2.17, 24.99], [-3.55, 7.66, 39.0], [-5.17, 8.22, 38.03], [-3.55, 0.26, 37.2], [-5.16, 6.91, 36.64], [-3.54, 6.05, 35.81], [-5.16, 0.77, 34.95], [-3.55, 7.43, 34.42], [-5.16, 8.27, 33.57], [-3.55, 0.23, 32.73], [-5.16, 6.89, 32.19], [-3.54, 6.04, 31.34], [-5.16, 0.73, 30.53], [-3.53, 7.37, 29.91], [-5.14, 8.24, 29.11], [-3.51, 0.33, 28.35], [-5.17, 6.97, 27.63], [-3.54, 6.05, 26.76], [-5.18, 0.58, 26.4], [-3.55, 3.22, 39.0], [-5.17, 3.79, 38.03], [-3.55, 4.7, 37.2], [-5.16, 2.48, 36.64], [-3.54, 1.62, 35.81], [-5.16, 5.21, 34.95], [-3.55, 2.99, 34.42], [-5.16, 3.83, 33.57], [-3.55, 4.67, 32.73], [-5.16, 2.45, 32.19], [-3.54, 1.6, 31.34], [-5.15, 5.18, 30.54], [-3.52, 2.95, 29.92], [-5.14, 3.85, 29.13], [-3.52, 4.76, 28.3], [-5.12, 2.59, 27.65], [-3.59, 1.61, 26.82], [-5.33, 5.08, 26.07], [-6.78, 7.66, 39.0], [-8.4, 8.22, 38.03], [-6.78, 0.26, 37.2], [-8.39, 6.91, 36.64], [-6.78, 6.05, 35.81], [-8.39, 0.77, 34.95], [-6.78, 7.43, 34.42], [-8.39, 8.27, 33.57], [-6.78, 0.23, 32.73], [-8.39, 6.89, 32.19], [-6.78, 6.04, 31.35], [-8.4, 0.75, 30.53], [-6.79, 7.37, 29.94], [-8.43, 8.27, 29.14], [-6.79, 0.23, 28.41], [-8.45, 6.98, 27.71], [-6.86, 6.15, 26.9], [-8.26, 0.51, 26.37], [-6.78, 3.22, 39.0], [-8.4, 3.79, 38.03], [-6.78, 4.7, 37.2], [-8.39, 2.48, 36.64], [-6.78, 1.62, 35.81], [-8.39, 5.21, 34.95], [-6.78, 2.99, 34.42], [-8.39, 3.83, 33.57], [-6.78, 4.67, 32.73], [-8.39, 2.45, 32.19], [-6.77, 1.6, 31.35], [-8.4, 5.18, 30.53], [-6.76, 2.95, 29.94], [-8.39, 3.84, 29.12], [-6.75, 4.7, 28.41], [-8.37, 2.52, 27.69], [-6.69, 1.62, 27.04], [-8.36, 5.05, 26.37], [-0.31, 7.66, 39.0], [-1.93, 8.22, 38.03], [-0.32, 0.26, 37.2], [-1.93, 6.91, 36.64], [-0.31, 6.05, 35.81], [-1.93, 0.77, 34.95], [-0.31, 7.43, 34.42], [-1.93, 8.27, 33.57], [-0.31, 0.23, 32.73], [-1.93, 6.89, 32.19], [-0.32, 6.04, 31.34], [-1.93, 0.72, 30.53], [-0.34, 7.39, 29.93], [-1.93, 8.27, 29.08], [-0.35, 0.34, 28.33], [-1.93, 7.03, 27.53], [-0.25, 6.05, 26.76], [-1.87, 0.83, 25.82], [-0.31, 3.22, 39.0], [-1.93, 3.79, 38.03], [-0.32, 4.7, 37.2], [-1.93, 2.48, 36.64], [-0.31, 1.62, 35.81], [-1.93, 5.21, 34.95], [-0.31, 2.99, 34.42], [-1.93, 3.83, 33.57], [-0.31, 4.67, 32.73], [-1.93, 2.45, 32.19], [-0.32, 1.61, 31.34], [-1.93, 5.16, 30.52], [-0.32, 2.95, 29.92], [-1.92, 3.82, 29.07], [-0.34, 4.75, 28.33], [-1.9, 2.56, 27.54], [-0.17, 1.6, 26.78], [-1.89, 5.26, 26.0]], "relaxed_positions_A": [[-1.7, 6.3, 7.09], [-1.7, 2.57, 7.1], [-0.2, 5.89, 7.45], [-0.2, 2.98, 7.45], [-4.43, 4.44, 7.08], [-2.32, 0.0, 7.99], [-2.41, 7.27, 8.26], [-2.41, 1.61, 8.26], [-4.08, 6.82, 8.48], [-4.08, 2.06, 8.48], [-1.68, 1.9, 9.84], [-1.68, 6.98, 9.84], [-0.0, 1.57, 9.97], [-0.0, 7.3, 9.97], [-4.54, 8.87, 10.21], [-2.18, 4.44, 10.72], [-2.42, 2.86, 11.06], [-2.42, 6.02, 11.06], [-4.1, 2.5, 11.22], [-4.1, 6.38, 11.22], [-1.68, 6.37, 12.58], [-1.68, 2.51, 12.58], [-0.0, 6.0, 12.72], [-0.0, 2.87, 12.72], [-4.59, 4.44, 13.06], [-2.17, 0.0, 13.47], [-2.43, 7.31, 13.81], [-2.43, 1.57, 13.81], [-4.1, 6.94, 13.96], [-4.1, 1.93, 13.96], [-1.68, 1.93, 15.32], [-1.68, 6.94, 15.32], [-0.0, 1.57, 15.47], [-0.0, 7.31, 15.47], [-4.59, 0.0, 15.81], [-2.17, 4.44, 16.21], [-2.43, 2.87, 16.55], [-2.43, 6.0, 16.55], [-4.1, 2.51, 16.7], [-4.1, 6.37, 16.7], [-1.68, 6.37, 18.07], [-1.68, 2.51, 18.07], [-0.0, 6.0, 18.21], [-0.0, 2.87, 18.21], [-4.59, 4.44, 18.55], [-2.17, 0.0, 18.96], [-2.43, 7.31, 19.3], [-2.43, 1.57, 19.3], [-4.1, 6.94, 19.44], [-4.1, 1.93, 19.44], [-1.68, 1.92, 20.79], [-1.62, 6.89, 20.73], [-0.0, 1.58, 20.96], [-9.68, 7.32, 20.95], [-4.7, 0.03, 21.22], [-2.37, 4.38, 21.49], [-2.5, 2.84, 21.97], [-2.45, 5.93, 21.86], [-4.14, 2.4, 22.25], [-3.96, 6.66, 22.25], [-1.79, 6.37, 23.38], [-1.67, 2.51, 23.44], [-0.16, 6.12, 23.68], [-0.07, 2.99, 23.66], [-4.68, 4.42, 23.74], [-2.84, 0.05, 23.55], [-3.16, 7.35, 23.67], [-2.45, 1.36, 24.4], [-4.05, 6.87, 25.02], [-3.8, 2.24, 25.01], [-6.55, 6.3, 7.09], [-6.55, 2.57, 7.1], [-5.05, 5.89, 7.45], [-5.05, 2.98, 7.45], [-9.28, 4.44, 7.08], [-7.17, 0.0, 7.99], [-7.26, 7.27, 8.26], [-7.26, 1.61, 8.26], [-8.93, 6.82, 8.48], [-8.93, 2.06, 8.48], [-6.53, 1.9, 9.84], [-6.53, 6.98, 9.84], [-4.85, 1.57, 9.97], [-4.85, 7.3, 9.97], [-9.39, 8.87, 10.21], [-7.03, 4.44, 10.72], [-7.27, 2.86, 11.06], [-7.27, 6.02, 11.06], [-8.95, 2.5, 11.22], [-8.95, 6.38, 11.22], [-6.52, 6.37, 12.58], [-6.52, 2.51, 12.58], [-4.85, 6.0, 12.72], [-4.85, 2.87, 12.72], [-9.44, 4.44, 13.06], [-7.02, 0.0, 13.47], [-7.27, 7.31, 13.81], [-7.27, 1.57, 13.81], [-8.95, 6.94, 13.96], [-8.95, 1.93, 13.96], [-6.52, 1.93, 15.32], [-6.52, 6.94, 15.32], [-4.85, 1.57, 15.47], [-4.85, 7.31, 15.47], [-9.44, 0.0, 15.81], [-7.02, 4.44, 16.21], [-7.27, 2.87, 16.55], [-7.27, 6.0, 16.55], [-8.95, 2.51, 16.7], [-8.95, 6.37, 16.7], [-6.52, 6.37, 18.07], [-6.52, 2.51, 18.07], [-4.85, 6.0, 18.21], [-4.85, 2.87, 18.21], [-9.44, 4.44, 18.55], [-7.02, 0.0, 18.96], [-7.27, 7.31, 19.3], [-7.27, 1.57, 19.3], [-8.95, 6.94, 19.44], [-8.95, 1.93, 19.44], [-6.55, 1.97, 20.83], [-6.53, 6.89, 20.85], [-4.89, 1.58, 20.94], [-4.87, 7.33, 20.96], [-9.46, 0.02, 21.29], [-7.04, 4.42, 21.85], [-7.27, 2.84, 22.14], [-7.28, 6.0, 22.16], [-8.95, 2.5, 22.22], [-8.94, 6.47, 22.25], [-6.69, 6.26, 23.78], [-6.57, 2.37, 23.71], [-5.25, 5.7, 24.53], [-4.89, 2.81, 23.77], [-9.57, 4.55, 23.91], [-7.34, 8.74, 24.16], [-7.58, 7.29, 24.91], [-7.61, 1.35, 24.81], [-9.34, 7.0, 25.07], [-9.13, 2.18, 25.0], [-3.54, 7.66, 38.96], [-5.16, 8.22, 38.0], [-3.55, 0.26, 37.17], [-5.16, 6.91, 36.61], [-3.54, 6.05, 35.78], [-5.16, 0.77, 34.92], [-3.54, 7.43, 34.39], [-5.16, 8.27, 33.54], [-3.54, 0.23, 32.7], [-5.16, 6.89, 32.16], [-3.54, 6.04, 31.32], [-5.16, 0.75, 30.5], [-3.54, 7.38, 29.89], [-5.15, 8.25, 29.1], [-3.53, 0.33, 28.34], [-5.18, 6.96, 27.63], [-3.56, 6.06, 26.78], [-5.13, 0.59, 26.36], [-3.54, 3.22, 38.96], [-5.16, 3.78, 38.0], [-3.55, 4.7, 37.17], [-5.16, 2.48, 36.61], [-3.54, 1.61, 35.78], [-5.16, 5.21, 34.92], [-3.54, 2.99, 34.39], [-5.16, 3.83, 33.54], [-3.54, 4.67, 32.7], [-5.16, 2.45, 32.16], [-3.54, 1.61, 31.31], [-5.16, 5.19, 30.52], [-3.51, 2.97, 29.89], [-5.12, 3.86, 29.11], [-3.5, 4.77, 28.3], [-5.09, 2.61, 27.6], [-3.53, 1.62, 26.84], [-5.34, 5.1, 26.09], [-6.78, 7.66, 38.96], [-8.4, 8.22, 38.0], [-6.78, 0.26, 37.17], [-8.39, 6.91, 36.61], [-6.77, 6.05, 35.78], [-8.39, 0.77, 34.92], [-6.78, 7.43, 34.39], [-8.39, 8.27, 33.54], [-6.78, 0.23, 32.7], [-8.39, 6.89, 32.16], [-6.78, 6.04, 31.33], [-8.4, 0.76, 30.5], [-6.79, 7.39, 29.92], [-8.44, 8.27, 29.12], [-6.8, 0.26, 28.39], [-8.46, 6.99, 27.7], [-6.88, 6.14, 26.93], [-8.19, 0.51, 26.33], [-6.78, 3.22, 38.96], [-8.4, 3.78, 38.0], [-6.78, 4.7, 37.17], [-8.39, 2.48, 36.61], [-6.77, 1.61, 35.78], [-8.39, 5.21, 34.92], [-6.78, 2.99, 34.39], [-8.39, 3.83, 33.54], [-6.78, 4.67, 32.7], [-8.39, 2.45, 32.16], [-6.77, 1.61, 31.32], [-8.39, 5.19, 30.5], [-6.76, 2.97, 29.92], [-8.38, 3.84, 29.09], [-6.74, 4.7, 28.38], [-8.32, 2.49, 27.69], [-6.63, 1.6, 27.04], [-8.39, 5.04, 26.4], [-0.31, 7.66, 38.96], [-1.93, 8.22, 38.0], [-0.31, 0.26, 37.17], [-1.93, 6.91, 36.61], [-0.31, 6.05, 35.78], [-1.93, 0.77, 34.92], [-0.31, 7.43, 34.39], [-1.93, 8.27, 33.54], [-0.31, 0.23, 32.7], [-1.93, 6.89, 32.16], [-0.32, 6.04, 31.31], [-1.93, 0.74, 30.5], [-0.34, 7.4, 29.91], [-1.94, 8.27, 29.05], [-0.36, 0.32, 28.31], [-1.93, 7.04, 27.51], [-0.29, 6.1, 26.77], [-1.82, 0.8, 25.83], [-0.31, 3.22, 38.96], [-1.93, 3.78, 38.0], [-0.31, 4.7, 37.17], [-1.93, 2.48, 36.61], [-0.31, 1.61, 35.78], [-1.93, 5.21, 34.92], [-0.31, 2.99, 34.39], [-1.93, 3.83, 33.54], [-0.31, 4.67, 32.7], [-1.93, 2.45, 32.16], [-0.31, 1.61, 31.31], [-1.93, 5.17, 30.5], [-0.31, 2.97, 29.89], [-1.91, 3.83, 29.04], [-0.33, 4.77, 28.31], [-1.88, 2.57, 27.52], [-0.12, 1.6, 26.8], [-1.91, 5.22, 26.03]], "largest_force_eV_per_A": 0.043}, "notes_on_the_results": {"warnings": ["The joined cell has rearranged, moving an atom of Si in Si₂N₂O by 1.3 Å, and another search could end elsewhere."]}, "run_times": ["structure search with the learned potential PET-MAD and D3 (248 atoms): 792 s on 16 vCPUs (AMD EPYC).", "r²SCAN+rVV10 potentials and edges of a bulk crystal in our DFT code (10 atoms): 12 s on 16 vCPUs (AMD EPYC).", "HSE06 band edges of a bulk crystal in our DFT code (10 atoms): 7 s on 16 vCPUs (AMD EPYC).", "r²SCAN+rVV10 relaxation of a slab in our DFT code, 5 runs (108 to 248 atoms): 92 to 702 s each on 16 vCPUs (Intel Xeon).", "r²SCAN+rVV10 single point of a slab in our DFT code, 2 runs (248 atoms): 521 to 532 s each on 60 vCPUs (Intel Xeon).", "r²SCAN+rVV10 single point of a slab in our DFT code, 3 runs (108 to 140 atoms): 89 to 130 s each on 16 vCPUs (AMD EPYC, Intel Xeon)."]}